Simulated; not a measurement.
{"property": "local vibrational modes of a defect", "host": "silicon", "formula": "Si", "defect": "B on a site of Si paired with N on a site of Si", "symbol": "B_Si–N_Si", "charge": "-1", "space_group_of_the_host": "Fd-3m", "series": ["Local modes of B on a site of Si paired with another defect, in silicon", "Local modes of B_Si–N_Si in silicon, by charge", "Local modes of B_Si–N_Si(-1) across hosts"], "method": "Every value is calculated by DFT, and not measured, in the plane-wave PAW program VASP 6.6.1, and is in the meta-GGA r²SCAN unless it's under another method's name. The cell has 216 sites, on the lattice of r²SCAN in our DFT code, with one mean-value k-point, a cutoff of 500 eV and the PAW files B_GW, N_GW_new and Si. Its charge has a uniform background, and its forces no correction for that. Each run began with a rough one in PBEsol, from neutral atoms, whose mismatch in charge can set off a BRMIX warning there. The form and spin that it starts from were the lowest at this charge in HSE06, in a search of many sites, shapes and spins in our DFT code, on an earlier build, in which this charge is stable for some Fermi levels. That leaves out states whose carrier spreads into the host's bands. Such a search misses a lower form in about 4% of cases. r²SCAN relaxed that start, and moved each light atom (N#1 and B#2) by ±0.02 Å along three axes. The other force constants began as the perfect supercell's in r²SCAN, with guessed springs for new bonds. Those that a local mode needs were then calculated, by further moves along it, until at least 95% of it lay along calculated moves. That analysis is by our own code. To compare methods, r²SCAN, the screened hybrid HSE06 and the GGAs PBEsol and RPBE were each set to relax the defect in a cell of 64 sites with one k-point, and to move it there along the highest of those modes, up to three (only the highest of a degenerate set), allowing for a small change in their shape. All keep that one lattice. Each method's own would change its values. There is no dispersion term, spin–orbit coupling, temperature or zero-point expansion of the lattice.", "lab_check": "For modes of heavier atoms, r²SCAN passed a check against 45 measured lines in semiconductors, with none in an oxide. It found no mode for one. Its harmonic values of the rest were 2.0% off on average and 9% at worst, and its changes between defects in one host were 8% off, with the right sign in 269 of the 270 that were over 3%. HSE06 was about 2% off, and PBEsol and RPBE 3 to 4% too low. Over both H and heavier atoms, 45 isotope shifts were 4.6% off. Most of the measured lines were read in abstracts, reviews and tables, and no mode in a gap of the host's bands was among them.", "known_error": "In four defects in silicon, a 2×2×2 k-mesh changed the local modes in this cell by at most 1.3%. But it changed the two of H beside Pt by 6% and 25%, and H beside Ag didn't converge on it, so a defect with a deep level and a soft bond can be much further off. Harder PAW files at 950 eV changed 115 defects' modes by 0.5% on average and 7% at most. Moving every atom changed three defects' by at most 0.2%. A mode near a band's edge can count as local in one cell and not in another, and one can be missed if it's weakly localised, above all in a gap, or if it lies mostly on a displaced neighbour. Under 1,000 cm⁻¹ HSE06's values, which come from its forces, are now and then rough. ", "definitions": "A local mode here lies outside the perfect crystal's phonon bands (over 1% above their top, or in a gap and 2.5% clear of them), and has at least 30% of its kinetic energy on the light atoms and their neighbours. The defect's other atoms may have modes of their own, which are given apart, and only where they were calculated and lie over 2% above the bands. The point group is that of the atoms within about 3 Å of the defect, to 0.05 Å. Modes that it makes degenerate are given as one, at their mean, since the cell's shape and its k-points can split them, and can lower the point group too. Wavenumbers are harmonic unless they're called anharmonic, and are for each element's commonest isotope. Whether a mode shows in infrared absorption or Raman scattering isn't calculated. A light atom's force constants and own wavenumbers are with every other atom held, along its three principal axes, and aren't lines of a spectrum. Its quartiles are those of the wavenumbers among which its kinetic energy along that axis is shared once all atoms move. Inside the host's bands these are rough, since they rest mostly on the perfect crystal's force constants, and are no sharp lines. A small v is a vacancy.", "structure_in_r²SCAN": {"shape": "One N lies 0.58 Å from a 4-fold site of Si, with 3 Si at 1.84 Å. One B lies 0.52 Å from a 4-fold site of Si, with 3 Si at 2.01 Å. Those two atoms are 3.45 Å apart.", "point_group": "C3v", "atoms_Å": {"N#1": "0.000 0.000 0.000", "B#2": "1.992 1.992 1.999", "Si#3": "1.348 -0.882 -0.880", "Si#4": "-0.882 1.348 -0.881", "Si#5": "-0.880 -0.881 1.352", "Si#6": "2.966 0.527 2.966", "Si#7": "0.527 2.966 2.966", "Si#8": "2.966 2.965 0.530"}, "largest_force_left_eV/Å": 0.007}, "electrons_in_r²SCAN": {"net_spin_μB": 1, "moments_in_the_atoms'_spheres_μB": {"B#2": 0.22}, "least_gap_within_one_spin_at_the_k_point_eV": 0.48, "energies_of_other_net_spins_above_it_unrelaxed_with_64_sites_and_one_k_point_eV": {"3 μB": 1.27}}, "top_of_the_host's_phonon_bands_in_r²SCAN": "519 cm⁻¹, from the force constants of a perfect cell of 216 sites.", "local_modes": [{"r²SCAN_wavenumber_cm⁻¹": 710, "degeneracy": 2, "split_in_this_cell_into_cm⁻¹": [715, 706], "lies": "37% above the host's phonon bands", "shares_of_its_kinetic_energy": {"B#2": 0.79, "Si#6": 0.07, "Si#7": 0.07, "Si#8": 0.07}, "isotopes_in_r²SCAN": [{"change": "¹⁰B in place of ¹¹B at B#2", "wavenumber_cm⁻¹": 738, "shift_cm⁻¹": 27.5}], "by_method_with_64_sites_and_one_k_point_cm⁻¹": {"r²SCAN": 712, "HSE06": 726, "PBEsol": 718, "RPBE": 719, "r²SCAN with harder PAW files at 950 eV": 710}, "methods'_range_as_%_of_their_mean": 2.0}, {"r²SCAN_wavenumber_cm⁻¹": 670, "degeneracy": 2, "split_in_this_cell_into_cm⁻¹": [673, 668], "lies": "29% above the host's phonon bands", "shares_of_its_kinetic_energy": {"N#1": 0.79, "Si#3": 0.07, "Si#4": 0.07, "Si#5": 0.07}, "isotopes_in_r²SCAN": [{"change": "¹⁵N in place of ¹⁴N at N#1", "wavenumber_cm⁻¹": 653, "shift_cm⁻¹": -17.7}], "by_method_with_64_sites_and_one_k_point_cm⁻¹": {"r²SCAN": 656, "HSE06": 677, "PBEsol": 653, "RPBE": 640, "r²SCAN with harder PAW files at 950 eV": 661}, "methods'_range_as_%_of_their_mean": 5.7}], "light_atoms_in_r²SCAN": [{"atom": "N#1", "neighbours_Å": {"Si#3": 1.836, "Si#4": 1.836, "Si#5": 1.839}, "principal_axes": [{"axis": "0.70 -0.71 0.00", "force_constant_eV/Å²": 19.1, "own_wavenumber_cm⁻¹": 610, "quartiles_cm⁻¹": [670, 670, 670]}, {"axis": "0.41 0.40 -0.82", "force_constant_eV/Å²": 18.9, "own_wavenumber_cm⁻¹": 606, "quartiles_cm⁻¹": [670, 670, 670]}, {"axis": "-0.58 -0.58 -0.58", "force_constant_eV/Å²": 5.51, "own_wavenumber_cm⁻¹": 327, "quartiles_cm⁻¹": [260, 320, 370]}]}, {"atom": "B#2", "neighbours_Å": {"Si#6": 2.007, "Si#7": 2.007, "Si#8": 2.013}, "principal_axes": [{"axis": "0.73 -0.68 -0.05", "force_constant_eV/Å²": 17.0, "own_wavenumber_cm⁻¹": 648, "quartiles_cm⁻¹": [710, 710, 710]}, {"axis": "0.36 0.45 -0.81", "force_constant_eV/Å²": 16.6, "own_wavenumber_cm⁻¹": 641, "quartiles_cm⁻¹": [710, 710, 710]}, {"axis": "-0.58 -0.58 -0.58", "force_constant_eV/Å²": 3.93, "own_wavenumber_cm⁻¹": 312, "quartiles_cm⁻¹": [260, 300, 350]}]}], "bonds_by_method_with_64_sites_and_one_k_point_Å": {"mean from N#1 to Si#3, Si#4 and Si#5": {"r²SCAN": 1.847, "HSE06": 1.841, "PBEsol": 1.846, "RPBE": 1.858, "r²SCAN with harder PAW files at 950 eV": 1.846}, "mean from B#2 to Si#6, Si#7 and Si#8": {"r²SCAN": 2.018, "HSE06": 2.017, "PBEsol": 2.014, "RPBE": 2.017, "r²SCAN with harder PAW files at 950 eV": 2.019}}, "host_crystal": {"primitive_cell_Å": ["0.0000 2.7221 -2.7221", "-2.7221 -2.7221 0.0000", "0.0000 2.7221 2.7221"], "supercell_matrices": {"216 sites": [[-3, -6, -3], [-3, 0, 3], [-3, 0, -3]], "64 sites": [[-2, -4, -2], [-2, 0, 2], [-2, 0, -2]]}}, "run_times": ["r²SCAN relaxation, force constants and local modes, in VASP, in the main cell (216 atoms): 12,836 s on 32 vCPUs (AMD EPYC).", "r²SCAN relaxation and displacements, in VASP, in the small cell (64 atoms): 522 s on 16 vCPUs (AMD EPYC).", "HSE06 relaxation and displacements, in VASP, in the small cell (64 atoms): 710 s on 32 vCPUs (AMD EPYC).", "PBEsol relaxation and displacements, in VASP, in the small cell (64 atoms): 192 s on 16 vCPUs (AMD EPYC).", "RPBE relaxation and displacements, in VASP, in the small cell (64 atoms): 280 s on 16 vCPUs (AMD EPYC).", "r²SCAN relaxation and displacements, in VASP, in the small cell, with harder PAW files at 950 eV (64 atoms): 17,790 s on 16 vCPUs (Intel Xeon).", "r²SCAN single point at another spin, in VASP, in the small cell (64 atoms): 50 s on 16 vCPUs (AMD EPYC)."]}